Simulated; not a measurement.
{"formula": "Ba2AuF6", "space_group": "Cmce", "property": "band gap", "method": {"name": "HSE06, without phonons or spin–orbit coupling, but for the values that name the coupling", "program": "dft", "known_error": "We have no test on such magnets, and in our tests on 44 magnetic insulators of 3d metals HSE06 missed the measured gap by 0.7 eV on average."}, "notes": ["The least direct gap is taken within one spin.", "HSE06's band edges were sought on its k-mesh, at points where the ground state's bands lie at or near their edges, and where its own levels pointed to a narrower gap. So a place that symmetry doesn't fix is usually taken from those bands, and is only rough.", "That is with the moments along c, and is only an estimate, since a magnet's band edges may be other states in the two methods.", "Coordinates of k are in the reciprocal axes of the conventional cell.", "The remaining notes are on the crystal's structure and ground state.", "r²SCAN can choose the wrong magnetic order, or give one to a crystal that really has none."], "caution": "The crystal's structure or ground state is in some doubt; see the notes after the results.", "structure": {"cell": {"a": 15.114, "b": 6.602, "c": 6.112}, "sites": [["Ba", "8d", 0.3403, 0, 0], ["Au", "4a", 0, 0, 0], ["F", "8d", 0.137, 0, 0], ["F", "8e", 0.25, 0.2484, 0.25], ["F", "8f", 0, 0.1891, 0.5869]], "relaxed_in": "r²SCAN", "starting_structure": "a guess, made by putting other elements into another crystal's structure, and relaxing or resizing it with learned potentials"}, "values": {"band_gap_eV": 2.68, "gap_type": "between opposite spins", "valence_top_at": "zone-boundary point k = (0.5, 0.5, 0.5)", "conduction_bottom_at": "near k = (1, 0, 0.25)", "least_direct_gap_eV": 4.22, "least_direct_gap_at": "Γ", "band_gap_with_spin_orbit_eV": 2.61, "sizes_of_the_largest_moments_within_atomic_spheres_μB": {"Au": 0.58}}, "ground_state": {"method": "r²SCAN", "program": "dft", "energy_above_hull_meV_per_atom": 79, "band_gap_eV": 1.19, "band_gap_with_spin_orbit_eV": 1.12, "magnetic_order": "ferromagnetic", "kind_of_order_is_decided_in_this_method": false}, "notes_on_the_results": {"notes": ["The valence top is in the majority spin, and the conduction bottom in the other.", "The gap with spin–orbit coupling is HSE06's, less the 0.07 eV that the coupling takes from the gap in r²SCAN on this structure.", "The remaining notes are on the crystal's structure and ground state.", "The magnetic order is undecided, since the lowest states are too close to rank with confidence."]}, "run_times": {"this_property": ["HSE06 single point with band energies (18 atoms, 32 k-points, bands at 3 k-points, spin-polarised): 45 s on 16 vCPUs (AMD EPYC)."]}}